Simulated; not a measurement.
{"formula": "MgRhPt", "space_group": "Imma", "property": "orbital make-up of the electronic states", "method": {"name": "r²SCAN, with Löwdin's projections of the states", "program": "our DFT code", "known_error": "In our tests on 61 crystals, our DFT code and VASP agreed within 0.05 eV on a centre and 1 point on a share nine times in ten, but another choice of orbitals often changes a share by 10 to 60% of itself, and typically moves a centre by 0.1 eV, or by 0.3 for an early metal's d and 0.7 for a metal's p."}, "notes": ["Our DFT code projects the states on free atoms' orbitals, made orthogonal by Löwdin's method, and our own script averages over energy, so counts and shares are approximate.", "A shell's centre is the mean energy of the middle 80% of its filled states, over all its element's atoms, and its marks are the means around their 10% and 90% points. Its count includes its share of the bonds, so a formally empty shell has one too.", "Energies are from the Fermi level, and states are counted down to −12 eV. A shell may have gaps between its marks, so its centre is a mean and needn't be a level. Weight in a distant band can pull a mark far out, and the centre too.", "Densities of states are of both spins, and are converged to about 5%, except beside narrow peaks and in dips. Those at the Fermi level are averaged over about 0.1 eV, so beside a steep edge they take in its tail.", "The rest of the states lies in shells that aren't named, such as most elements' outer s, or in no orbital, as between the atoms. Most metals' empty p shells aren't projected on, so their neighbours' counts and shares take in part of that weight.", "These states are calculated without spin–orbit coupling, which would split Pt 5d."], "values": {"filled_shells": {"Pt 5d": {"electrons_per_atom": 9.1, "centre_eV": -3.76, "lower_mark_eV": -5.7, "upper_mark_eV": -1.2}, "Rh 4d": {"electrons_per_atom": 8.5, "centre_eV": -2.52, "lower_mark_eV": -5.2, "upper_mark_eV": -0.6}}, "states_at_the_fermi_level_per_eV_per_atom": 0.48, "mean_states_per_eV_per_atom_in_ranges_from_the_fermi_level": {"−1.5 to 0 eV": 0.97, "−0.3 to 0 eV": 0.52, "0 to 0.3 eV": 0.48, "0 to 1.5 eV": 0.58}, "shares_at_the_fermi_level_percent": {"Rh 4d": 55, "Pt 5d": 29, "the rest": 16}, "states_at_the_fermi_level_per_eV_per_atom_of_its_element": {"Pt 5d": 0.42, "Rh 4d": 0.79}}, "structure": {"cell": {"a": 5.22, "b": 5.136, "c": 7.367}, "sites": [["Mg", "4e", 0, 0.25, 0.6296], ["Pt", "4c", 0.25, 0.25, 0.25], ["Rh", "4a", 0, 0, 0]], "relaxed_in": "r²SCAN", "starting_structure": "a guess, made by putting other elements into a structure that a learned potential had relaxed, and scaling its cell"}, "ground_state": {"method": "r²SCAN", "program": "our DFT code", "energy_above_hull_meV_per_atom": 155, "magnetic_order": "none"}, "notes_on_the_results": {"notes": ["Within 1.5 eV of the Fermi level the density of states, per eV and atom and averaged over about 0.1 eV, is highest (1.54) at −1.00 eV. Within 1.5 eV of the Fermi level it is lowest (0.38) at the upper end of that range."]}, "run_times": {"this_property": ["Our DFT code, r²SCAN single point with density of states (6 atoms, 10×10×10 k-mesh, 18×18×18 k-mesh for the density of states): 25 s on 16 vCPUs (AMD EPYC)."]}}